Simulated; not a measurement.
{"property": "binding of a point defect to a dislocation", "host": "W", "host_structure": "bcc", "dislocation": "1/2⟨111⟩ 71° mixed dislocation", "burgers_vector": "1/2⟨111⟩, 2.73 Å long", "line": "⟨111⟩", "glide_plane": "{110}", "defect": "Ga in place of W", "series": ["Substitutes for W, and its vacancy, at the 1/2⟨111⟩ 71° mixed dislocation in W, by defect", "Ga in place of W at the dislocations of W, by dislocation", "Substitutional Ga at the 1/2⟨111⟩ 71° mixed dislocation in bcc elements, by host"], "definition": "The defect's energy in the perfect crystal less that at its best place found at the core, each over the same cell without it, so that a positive value means attraction. The defect is defined by the atoms added and removed, and may take any shape.", "cell": "A periodic cell of 609 atoms, 8.2 Å long along the line, has two straight dislocations of opposite sign. Each lies 22 Å from the nearest other, and the cell was strained to cancel its mean normal stresses across the line, which leaves shear stresses of up to 0.9 GPa. One dislocation takes the defect.", "method": "Plane-wave PAW DFT in our DFT code, at 0 K, with no vibrations or spin–orbit coupling. Every run has a cutoff of 330 eV (the middle of its fade, and below the program's default for many elements), with our DFT code's larger frozen core for W, and Gaussian smearing of 0.25 eV. PBEsol relaxed the structures, at its own lattice. The values in r²SCAN and RPBE are single points on those, scaled to each one's own volume. Each supercell's energy follows our DFT code's search for lower electronic states, magnetic ones included. The reference is a perfect supercell of 216 atoms with the same length along the line. Forces are under 0.02 eV/Å, with the atoms over 11 Å across the line from the defect held, on a 1×1×2 k-mesh that is shifted by a quarter step. Half-shifted meshes of 2×2×8 and 3×3×8 in the two cells, run from the same moments with no new search, change PBEsol's binding by -0.03 eV, which is added to each method's value. They also decide between places within 0.08 eV.", "search": "At the core the learned potential PET-MAD made 31 relaxations, from unlike sites and from random leaps. DFT relaxed 5 structures: the lowest of those and some sites picked for their strain or bonding. The perfect crystal was searched likewise, with 1 in DFT.", "known_errors": "This kind of calculation narrowly missed its check against measurements. r²SCAN gave 9 of 13 bindings within a factor of 1.5 (median error 18%), while H in Al, N in Fe, O in Ta and Ag in Al were 36 to 70% too weak. Differences between like cases had 13 of 16 signs right, but a median error of 53%, where 50% was allowed. That covers only the hosts Al, Fe, Ni, Cu, Ag, Ta and W. In a test with embedded-atom potentials, this cell bound a vacancy 9% more strongly in W and 9% more strongly in Fe than a cell over twice as wide. In 5 DFT repeats, a line at least half as long again changed the binding by 0.015 eV (3%) on average. In 11 random cases, a search twice as wide and from another seed changed none by over 0.03 eV (3%). On nine bindings in Al, Cu, Mo and W, eight of them in smaller cells, r²SCAN in VASP differed by 0.012 eV (2%) on average, and by at most 0.035 eV (9%). On 27 in Al, Nb and Ta it differed by 0.029 eV (4%) on average, and most for Fe, whose moments differed too: by 0.12 eV (14%) in Ta, and by 0.23 eV in Nb, where our DFT code found no binding. In 58 tests of r²SCAN, PBEsol and RPBE on small cells, these settings gave forces within 0.5% of those at 600 eV with the default cores.", "binding_energy_eV": {"PBEsol": 0.93, "r²SCAN": 0.99, "RPBE": 0.85}, "agreement": "All find attraction. They span 0.14 eV, or 15% of their mean size.", "by_place": {"about": "PBEsol's binding at each unlike place that it relaxed, on the relaxations' mesh, plus the finer meshes' change of the best place's binding. So the other rows can be 0.1 eV off.", "columns": ["x from the core's middle (Å)", "y", "the clean site's volume (% over the crystal's)", "nearest atoms", "binding (eV)"], "rows": [[-1.2, -0.5, -3.1, "11 W at 2.49–3.06 Å", 0.93], [1.2, -0.5, -2.9, "11 W at 2.49–3.06 Å", 0.92], [-1.5, 1.9, 13.0, "11 W at 2.69–3.35 Å", 0.7], [0.0, -2.8, -5.1, "14 W at 2.63–3.10 Å", 0.21], [-16.2, 0.2, -0.1, "14 W at 2.74–3.13 Å", 0.05, "between the dislocations"]]}, "structures_in_PBEsol": {"about": "Of the main states. Atoms are given in Å from the guest, with z along the line, and at the core y normal to {110}. The crystal's nearest neighbours are 2.73 Å apart. A Löwdin charge depends on its basis, and suits only a comparison of the two places.", "clean_core": {"atoms_unlike_the_crystal's_by_common_neighbour_analysis_in_2.73_ang_of_line": {"other": 4}}, "at_the_core": {"ang_from_the_core's_middle": 1.2, "side": "the extra half-plane's (compressed)", "clean_site's_Voronoi_volume_percent_over_the_crystal's": -3.1, "nearest_atoms": "11 W at 2.49–3.06 Å", "ang_off_its_site": 0.05, "host_atoms_that_moved_over_0.3_bonds": 0, "Lowdin_charge_e": -0.8, "moment_added_to_the_cell_muB": 0.0, "atoms": ["Ga 0.00 0.00 0.00", "W 2.30 0.03 0.94", "W -2.36 0.15 -0.81", "W 1.18 -2.27 -0.87", "W -0.37 2.36 1.28", "W -0.01 -0.02 -2.71", "W -1.29 -2.20 1.00", "W 0.01 0.00 2.75", "W -0.39 2.33 -1.46", "W 2.29 0.02 -1.77", "W -2.34 0.14 1.91", "W -1.28 -2.18 -1.72", "W 1.16 -2.25 1.85", "W 2.86 2.40 -0.26", "W -3.18 2.48 0.27"]}, "in_the_perfect_crystal": {"nearest_atoms": "14 W at 2.75–3.13 Å", "ang_off_its_site": 0.0, "host_atoms_that_moved_over_0.3_bonds": 0, "Lowdin_charge_e": -0.79, "moment_added_to_the_cell_muB": 0.0, "atoms": ["Ga 0.00 0.00 0.00", "W -2.60 0.00 -0.92", "W 2.60 0.00 0.92", "W -1.30 -2.25 0.92", "W 1.30 -2.25 -0.92", "W 1.30 2.25 -0.92", "W -1.30 2.25 0.92", "W 0.00 0.00 -2.76", "W 0.00 0.00 2.76", "W 1.28 -2.21 1.81", "W -1.28 2.21 -1.81", "W -1.28 -2.21 -1.81", "W 2.55 0.00 -1.81", "W -2.55 0.00 1.81", "W 1.28 2.21 1.81"]}}, "run_times": ["PBEsol relaxation of the host alone in the dipole's cell, with a search for lower electronic states, in our DFT code (609 atoms): 134 s on one H200.", "a search of a defect's sites and shapes, with the learned potential PET-MAD, 2 runs (216 to 609 atoms): 65 to 138 s each on 16 vCPUs (AMD EPYC).", "PBEsol relaxation of the defect in the dipole's cell, with a search for lower electronic states, in our DFT code, 5 runs (609 atoms): 122 to 130 s each on one H100.", "PBEsol single point of the host alone in the dipole's cell, on a finer mesh, in our DFT code (609 atoms): 82 s on one H100.", "PBEsol single point of the defect in the dipole's cell, on a finer mesh, in our DFT code, 2 runs (609 atoms): 89 to 92 s each on one H100.", "r²SCAN single point of the defect in the dipole's cell, with a search for lower electronic states, in our DFT code (609 atoms): 199 s on one H100.", "r²SCAN single point of the host alone in the dipole's cell, with a search for lower electronic states, in our DFT code (609 atoms): 190 s on one H200.", "RPBE single point of the defect in the dipole's cell, with a search for lower electronic states, in our DFT code (609 atoms): 103 s on one H100.", "RPBE single point of the host alone in the dipole's cell, with a search for lower electronic states, in our DFT code (609 atoms): 99 s on one H100.", "PBEsol relaxation of the host alone in the perfect supercell, with a search for lower electronic states, in our DFT code (216 atoms): 1,036 s on 8 vCPUs (AMD EPYC).", "PBEsol relaxation of the defect in the perfect supercell, with a search for lower electronic states, in our DFT code (216 atoms): 1,549 s on 8 vCPUs (AMD EPYC).", "PBEsol single point of the host alone in the perfect supercell, on a finer mesh, in our DFT code (216 atoms): 25 s on one H200.", "PBEsol single point of the defect in the perfect supercell, on a finer mesh, in our DFT code (216 atoms): 25 s on one H100.", "r²SCAN single point of the defect in the perfect supercell, with a search for lower electronic states, in our DFT code (216 atoms): 28 s on one H100.", "r²SCAN single point of the host alone in the perfect supercell, with a search for lower electronic states, in our DFT code (216 atoms): 1,299 s on 8 vCPUs (AMD EPYC).", "RPBE single point of the defect in the perfect supercell, with a search for lower electronic states, in our DFT code (216 atoms): 18 s on one H100.", "RPBE single point of the host alone in the perfect supercell, with a search for lower electronic states, in our DFT code (216 atoms): 767 s on 8 vCPUs (AMD EPYC)."]}